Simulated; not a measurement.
{"formula": "Ac2Be2SiO7", "space_group": "P-42_1m", "property": "effective masses", "method": {"name": "r²SCAN without spin–orbit coupling or phonons, as the bare bands' conductivity masses, averaged over each edge's carriers at 300 K", "program": "The DFT code and BoltzTraP2 26.3.1", "known_error": "In our tests against HSE06 with spin–orbit coupling, r²SCAN's mean masses were 8% off for the electrons of 12 semiconductors and 13% off for the holes of nine, which were mostly too light."}, "notes": ["A carrier's mass is the harmonic mean over directions.", "The distance to the next band is the least at one k-point, among the states within 0.1 eV of the edge.", "Spin–orbit coupling on its heavy atoms can change the masses markedly.", "The remaining notes are on the crystal's structure and ground state.", "The gap in r²SCAN is typically 20 to 30% too narrow, by our tests."], "values": {"electron_mass_mₑ": 0.45, "electron_masses_by_direction_mₑ": {"in the ab plane": 0.43, "along c": 0.5}, "electron_density_of_states_mass_mₑ": 0.44, "effective_density_of_conduction_states_at_300_K_per_cm3": 7.4e+18, "conduction_bottom_at": "Γ", "distance_to_the_next_conduction_band_eV": 0.97, "hole_mass_mₑ": 2.4, "hole_masses_by_direction_mₑ": {"in the ab plane": 2.4, "along c": 2.5}, "hole_density_of_states_mass_mₑ": 2.4, "effective_density_of_valence_states_at_300_K_per_cm3": 9.1e+19, "valence_top_at": "Γ", "distance_to_the_next_valence_band_eV": 0.27}, "structure": {"cell": {"a": 7.737, "c": 5.056}, "sites": [["Be", "4e", 0.1312, 0.6312, 0.0283], ["Ac", "4e", 0.3364, 0.8364, 0.4942], ["Si", "2a", 0, 0, 0], ["O", "2c", 0, 0.5, 0.1564], ["O", "4e", 0.1396, 0.6396, 0.7191], ["O", "8f", 0.0715, 0.8354, 0.1771]], "relaxed_in": "r²SCAN", "starting_structure": "a guess, made by putting other elements into another crystal's structure, and relaxing or resizing it with learned potentials"}, "ground_state": {"method": "r²SCAN", "program": "dft", "energy_above_hull_meV_per_atom": 28, "magnetic_order": "none"}, "run_times": {"this_property": ["r²SCAN single point with band energies, 5 runs (24 atoms, 45 k-points): from 23 s (bands at 30 k-points) to 2.3 min (bands at 320 k-points) on 16 vCPUs (Intel Xeon), summing to 7.0 min.", "r²SCAN single point with band energies (24 atoms, 45 k-points, bands at 19 k-points): 68 s on 4 vCPUs (Intel Xeon).", "BoltzTraP2, band interpolation and Boltzmann transport (24 atoms, 4 bands, 212 irreducible k-points): 6 s on 4 vCPUs (Intel Xeon).", "Together these used 1.9 vCPU-hours."]}}